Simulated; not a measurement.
{"series": "Thermal ALD from MoO2I2 and N2H4", "what_changes": "the film or its face", "about": "These values are gathered from the members' own records, and the series may have further members that aren't given here. A pair of members is compared in the methods that have both. The methods disagree on it if two put it in opposite orders, each by more than any stated margin, and it's otherwise too close to tell if one is within that margin. Signs are counted likewise. A percentage is null where the mean size is within the margin. Agreement between methods doesn't show that they're right.", "quantities": [{"quantity": "the lowest temperature at which the precursor by itself goes on depositing its metal, or a carbide, nitride, oxide or phosphide of it, in K", "methods_and_checks": ["Our own mean-field simulations of thermal ALD on one face of the film, every 25 °C from 50 to 650 °C, with rate constants from plane-wave DFT: rev-vdW-DF2's structures and vibrations, and each functional's single points. Doses are 10 Pa of the precursor for 2 s and 100 Pa of each co-reactant for 10 s. optB88-vdW is close kin to rev-vdW-DF2, and RPBE has no dispersion, which can give a molecule a false barrier to landing. The model has only the film's own surface and buries free carbon only where a quantity says so, so it can miss the decomposition that ends a real window. It assumes that by-products never return, so that an uphill cycle can run, that a dose of Si or B limits itself, and that just one layer of a compound film can react in a cycle, and mixes freely. It also assumes that H and a co-reactant's own species don't crowd the precursor's, though in DFT's layers they do. Many windows rest on that, so a note gives rev-vdW-DF2's value with shared crowding where it differs. Each cycle has its own list of steps, whose choice can change a carbon-bearing precursor's growth hundreds of times, and decide whether there is any. A full layer can jam, since a step's products need their whole size in it, which can give a false lack of growth. Growth can be very sensitive to those sizes: making one residue 7% smaller cut one cycle's a hundredfold, and giving fragments that differ only in H their own sizes, in place of one, moved some onsets by over 200 K, in several functionals alike. Growth counts as the film's where it's near its composition, the precursor doesn't go on depositing with its residues, and no one foreign solid stays favoured, with over one atom a nm² of its foreign elements on the face, through all the doses (in unlimited growth, the precursor's) of the last cycle, or of most of the last ones where they swing. One usually is after some dose, so a real film may be impure. Growth doesn't count as self-limited where a longer dose of the precursor, or of a co-reactant with Al or Zn, was found to raise the deposit steeply, to several layers. All four functionals put every checked deposition from a halide, a carbonyl or RuO4 too far uphill, by about half of its enthalpy's mean size, so a lack of growth, or etching, may be false even where they agree. This model missed our pass mark against published processes (70% of each outcome right, and temperatures within 50 K, better than guessing their median and 75% in order). So did an earlier version, whose cases guided its changes. It ran at its own doses, on flat faces, and is fitted to no case, but wasn't built blind to any. Growth counted, self-limited or not, at any temperature that the paper tried, unless one foreign solid stayed favoured. The figures are rev-vdW-DF2's. Its new cases are too few for a pass. Of 6 processes that grew the metal, it grew it in 3, but all of those are just old cases with one more dose. In 6 that grew an oxide or a nitride, it grew no metal, but nothing else either. For 7 precursors, its temperatures of decomposition were a mean 219 K from the published ones (42% of the absolute temperature; +162 K with its sign), or 120 K (23%; +40 K) if their carbon can become graphite, against 85 K for guessing their median. Many of the published ones are only upper bounds, and one is disputed. On the old cases, which are no test of the changes, it grew the metal in 19 of the 24 that did (RPBE in 4, and rev-vdW-DF2 in 2 if every adsorbate crowds every other), and wrongly in 3 of the 11 that didn't. It was off by 78 K (16%; +58 K) in 18 lowest reported temperatures of growth, against 47 K for guessing, and by 267 K (50%; +255 K) in 8 of decomposition, or 126 K (24%; +37 K) with graphite, against 86 K. Temperatures outside 50 to 650 °C count as those ends, and without graphite 9 of the 15 precursors didn't decompose below 650 °C. Most of the processes that grew the metal burn the ligands of Ru, Rh or Ir, and none confirms the model's growth from a chloride, or of a silicide or an aluminide. The model also missed our pass mark on published processes for Co, Cu, Ni, Pt, W and four nitrides, with no silicide or aluminide among them. They were listed beforehand, but the model was then changed after runs on closely related cycles, and a few weren't calculated. In rev-vdW-DF2 it grew the metal in 13 of 15 that did (7 if every adsorbate crowds every other, and 4 in RPBE), though two of those were only a Cu precursor's own decomposition. The count stayed at 13 until more of nitrogen's steps were added, which made it 14, but that came after these results had been seen, so the gain is no test. It grew the metal in just 2 of 12 more that had been set aside as poorer tests. It grew a conducting nitride in 2 of 10 that did, and only from 450 °C. Of 28 that gave an oxide, another nitride or nothing, it wrongly grew the conductor in 11 (4 with that crowding), and nothing in 14. With O₂ or O₃ as the only co-reactant, all 12 processes of Co, Cu, Ni and W really gave oxides, but it gave the metal in 7. It was off by a mean 122 K (23% of the absolute temperature; +89 K with its sign) in 11 lowest reported temperatures of growth, most of all on the nitrides, against 79 K for guessing their median. In 11 temperatures of decomposition, many only bounds and none on Cu or Ni, it was off by 264 K (51%; +264 K), or 135 K (26%; +84 K) with graphite, against 66 K. Those figures count as 650 °C the 2 that didn't grow below that, and the 7 that didn't decompose (1 with graphite)."], "members": [{"member": "Mo(110)", "note": "None up to 923 K in rev-vdW-DF2, r²SCAN+rVV10, optB88-vdW and RPBE. In rev-vdW-DF2 MoO2I2's dose is over 10,000 times its vapour pressure at 50 to 75 °C, so it would probably just condense there. The model doesn't let it, so any growth there may be false. Near or below the simulated amounts of O*, DFT's layers rebuild the face or react, so their saturation is unsure, and a real face may go on reacting."}, {"member": "Mo(111)", "note": "None up to 923 K in RPBE. MoO2I or MoO3 leaves as fast as its vapour pressure in the model allows at 550 and 650 °C in rev-vdW-DF2; 550 to 650 °C in optB88-vdW. That rate is an upper bound, and the pressure can be several powers of ten off, so any etching, onset or end of growth there is unsure. In rev-vdW-DF2 MoO2I2's dose is over 10,000 times its vapour pressure at 50 to 75 °C, so it would probably just condense there. The model doesn't let it, so any growth there may be false. In rev-vdW-DF2 at 225 to 650 °C the cycles leave over 1.5 units of adsorbed oxide on each nm². Its crowding is from DFT's layers, which from 5 or 6 units a nm² are two storeys of linked oxide, so a real face may go on oxidising. Those curves are unsure among O*, and any oxyhalides keep their footprints. ", "rev-vdW-DF2": 523.0, "r²SCAN+rVV10": 573.0, "optB88-vdW": 498.0}, {"member": "Mo(321)", "note": "None up to 923 K in r²SCAN+rVV10 and RPBE. In RPBE it may lie at a temperature above 673 K whose equations couldn't be integrated. In the model all sites are alike, and each fragment and top has the best place that was found, so on this face every site can act as the step's edge, and the terraces have no paths of their own. MoO3 leaves as fast as its vapour pressure in the model allows at 650 °C in rev-vdW-DF2. That rate is an upper bound, and the pressure can be several powers of ten off, so any etching, onset or end of growth there is unsure. In rev-vdW-DF2 MoO2I2's dose is over 10,000 times its vapour pressure at 50 to 75 °C, so it would probably just condense there. The model doesn't let it, so any growth there may be false. Near or below the simulated amounts of O*, DFT's layers rebuild the face or react, so their saturation is unsure, and a real face may go on reacting.", "rev-vdW-DF2": 523.0, "optB88-vdW": 523.0}], "agreement": {"margin": 25.0, "all methods": {"on_each_member's_sign": {"agree": 2, "disagree": 0}, "on_each_pair's_order": {"agree": 0, "disagree": 0, "too_close_to_tell": 1}}, "optB88-vdW against rev-vdW-DF2": {"on_each_member's_sign": {"agree": 2, "disagree": 0}, "on_each_pair's_order": {"agree": 0, "disagree": 0, "too_close_to_tell": 1}, "mean_difference": -12.5, "mean_absolute_difference_as_percent_of_the_mean_size": 2.4, "mean_absolute_difference_in_changes_between_members_as_percent_of_their_mean_size": null}}}, {"quantity": "the width of the film's window of self-limited growth up to 400 °C, in K (25 for each temperature in it)", "methods_and_checks": ["Our own mean-field simulations of thermal ALD on one face of the film, every 25 °C from 50 to 650 °C, with rate constants from plane-wave DFT: rev-vdW-DF2's structures and vibrations, and each functional's single points. Doses are 10 Pa of the precursor for 2 s and 100 Pa of each co-reactant for 10 s. optB88-vdW is close kin to rev-vdW-DF2, and RPBE has no dispersion, which can give a molecule a false barrier to landing. The model has only the film's own surface and buries free carbon only where a quantity says so, so it can miss the decomposition that ends a real window. It assumes that by-products never return, so that an uphill cycle can run, that a dose of Si or B limits itself, and that just one layer of a compound film can react in a cycle, and mixes freely. It also assumes that H and a co-reactant's own species don't crowd the precursor's, though in DFT's layers they do. Many windows rest on that, so a note gives rev-vdW-DF2's value with shared crowding where it differs. Each cycle has its own list of steps, whose choice can change a carbon-bearing precursor's growth hundreds of times, and decide whether there is any. A full layer can jam, since a step's products need their whole size in it, which can give a false lack of growth. Growth can be very sensitive to those sizes: making one residue 7% smaller cut one cycle's a hundredfold, and giving fragments that differ only in H their own sizes, in place of one, moved some onsets by over 200 K, in several functionals alike. Growth counts as the film's where it's near its composition, the precursor doesn't go on depositing with its residues, and no one foreign solid stays favoured, with over one atom a nm² of its foreign elements on the face, through all the doses (in unlimited growth, the precursor's) of the last cycle, or of most of the last ones where they swing. One usually is after some dose, so a real film may be impure. Growth doesn't count as self-limited where a longer dose of the precursor, or of a co-reactant with Al or Zn, was found to raise the deposit steeply, to several layers. All four functionals put every checked deposition from a halide, a carbonyl or RuO4 too far uphill, by about half of its enthalpy's mean size, so a lack of growth, or etching, may be false even where they agree. This model missed our pass mark against published processes (70% of each outcome right, and temperatures within 50 K, better than guessing their median and 75% in order). So did an earlier version, whose cases guided its changes. It ran at its own doses, on flat faces, and is fitted to no case, but wasn't built blind to any. Growth counted, self-limited or not, at any temperature that the paper tried, unless one foreign solid stayed favoured. The figures are rev-vdW-DF2's. Its new cases are too few for a pass. Of 6 processes that grew the metal, it grew it in 3, but all of those are just old cases with one more dose. In 6 that grew an oxide or a nitride, it grew no metal, but nothing else either. For 7 precursors, its temperatures of decomposition were a mean 219 K from the published ones (42% of the absolute temperature; +162 K with its sign), or 120 K (23%; +40 K) if their carbon can become graphite, against 85 K for guessing their median. Many of the published ones are only upper bounds, and one is disputed. On the old cases, which are no test of the changes, it grew the metal in 19 of the 24 that did (RPBE in 4, and rev-vdW-DF2 in 2 if every adsorbate crowds every other), and wrongly in 3 of the 11 that didn't. It was off by 78 K (16%; +58 K) in 18 lowest reported temperatures of growth, against 47 K for guessing, and by 267 K (50%; +255 K) in 8 of decomposition, or 126 K (24%; +37 K) with graphite, against 86 K. Temperatures outside 50 to 650 °C count as those ends, and without graphite 9 of the 15 precursors didn't decompose below 650 °C. Most of the processes that grew the metal burn the ligands of Ru, Rh or Ir, and none confirms the model's growth from a chloride, or of a silicide or an aluminide. The model also missed our pass mark on published processes for Co, Cu, Ni, Pt, W and four nitrides, with no silicide or aluminide among them. They were listed beforehand, but the model was then changed after runs on closely related cycles, and a few weren't calculated. In rev-vdW-DF2 it grew the metal in 13 of 15 that did (7 if every adsorbate crowds every other, and 4 in RPBE), though two of those were only a Cu precursor's own decomposition. The count stayed at 13 until more of nitrogen's steps were added, which made it 14, but that came after these results had been seen, so the gain is no test. It grew the metal in just 2 of 12 more that had been set aside as poorer tests. It grew a conducting nitride in 2 of 10 that did, and only from 450 °C. Of 28 that gave an oxide, another nitride or nothing, it wrongly grew the conductor in 11 (4 with that crowding), and nothing in 14. With O₂ or O₃ as the only co-reactant, all 12 processes of Co, Cu, Ni and W really gave oxides, but it gave the metal in 7. It was off by a mean 122 K (23% of the absolute temperature; +89 K with its sign) in 11 lowest reported temperatures of growth, most of all on the nitrides, against 79 K for guessing their median. In 11 temperatures of decomposition, many only bounds and none on Cu or Ni, it was off by 264 K (51%; +264 K), or 135 K (26%; +84 K) with graphite, against 66 K. Those figures count as 650 °C the 2 that didn't grow below that, and the 7 that didn't decompose (1 with graphite)."], "members": [{"member": "Mo(110)", "note": "In rev-vdW-DF2 MoO2I2's dose is over 10,000 times its vapour pressure at 50 to 75 °C, so it would probably just condense there. The model doesn't let it, so any growth there may be false. Near or below the simulated amounts of NH*, N* and O*, DFT's layers rebuild the face or react, so their saturation is unsure, and a real face may go on reacting.", "rev-vdW-DF2": 0.0, "r²SCAN+rVV10": 0.0, "optB88-vdW": 0.0, "RPBE": 0.0}, {"member": "Mo(111)", "note": "MoO2I or MoO3 leaves as fast as its vapour pressure in the model allows at 500 to 550 and 650 °C in rev-vdW-DF2; 550 °C in r²SCAN+rVV10; 525 to 650 °C in optB88-vdW. That rate is an upper bound, and the pressure can be several powers of ten off, so any etching, onset or end of growth there is unsure. In rev-vdW-DF2 MoO2I2's dose is over 10,000 times its vapour pressure at 50 to 75 °C, so it would probably just condense there. The model doesn't let it, so any growth there may be false. In rev-vdW-DF2 at 225 to 650 °C the cycles leave over 1.5 units of adsorbed oxide on each nm². Its crowding is from DFT's layers, which from 5 or 6 units a nm² are two storeys of linked oxide, so a real face may go on oxidising. Those curves are unsure among O*, and any oxyhalides keep their footprints. Near or below the simulated amounts of N*, DFT's layers rebuild the face or react, so their saturation is unsure, and a real face may go on reacting.", "rev-vdW-DF2": 0.0, "r²SCAN+rVV10": 0.0, "optB88-vdW": 0.0, "RPBE": 0.0}, {"member": "Mo(321)", "note": "In the model all sites are alike, and each fragment and top has the best place that was found, so on this face every site can act as the step's edge, and the terraces have no paths of their own. MoO3 leaves as fast as its vapour pressure in the model allows at 650 °C in rev-vdW-DF2. That rate is an upper bound, and the pressure can be several powers of ten off, so any etching, onset or end of growth there is unsure. In rev-vdW-DF2 MoO2I2's dose is over 10,000 times its vapour pressure at 50 to 75 °C, so it would probably just condense there. The model doesn't let it, so any growth there may be false. Near or below the simulated amounts of N* and O*, DFT's layers rebuild the face or react, so their saturation is unsure, and a real face may go on reacting.", "rev-vdW-DF2": 0.0, "r²SCAN+rVV10": 0.0, "optB88-vdW": 0.0, "RPBE": 0.0}], "agreement": {"margin": 25.0, "all methods but RPBE": {"on_each_member's_sign": {"agree": 0, "disagree": 0, "too_close_to_tell": 3}, "on_each_pair's_order": {"agree": 0, "disagree": 0, "too_close_to_tell": 3}}, "all methods": {"on_each_member's_sign": {"agree": 0, "disagree": 0, "too_close_to_tell": 3}, "on_each_pair's_order": {"agree": 0, "disagree": 0, "too_close_to_tell": 3}}, "r²SCAN+rVV10 against rev-vdW-DF2": {"on_each_member's_sign": {"agree": 0, "disagree": 0, "too_close_to_tell": 3}, "on_each_pair's_order": {"agree": 0, "disagree": 0, "too_close_to_tell": 3}, "mean_difference": 0.0, "mean_absolute_difference_as_percent_of_the_mean_size": null, "mean_absolute_difference_in_changes_between_members_as_percent_of_their_mean_size": null}, "optB88-vdW against rev-vdW-DF2": {"on_each_member's_sign": {"agree": 0, "disagree": 0, "too_close_to_tell": 3}, "on_each_pair's_order": {"agree": 0, "disagree": 0, "too_close_to_tell": 3}, "mean_difference": 0.0, "mean_absolute_difference_as_percent_of_the_mean_size": null, "mean_absolute_difference_in_changes_between_members_as_percent_of_their_mean_size": null}, "RPBE against rev-vdW-DF2": {"on_each_member's_sign": {"agree": 0, "disagree": 0, "too_close_to_tell": 3}, "on_each_pair's_order": {"agree": 0, "disagree": 0, "too_close_to_tell": 3}, "mean_difference": 0.0, "mean_absolute_difference_as_percent_of_the_mean_size": null, "mean_absolute_difference_in_changes_between_members_as_percent_of_their_mean_size": null}}}]}